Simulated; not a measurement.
{"series": "Ordered monolayers: R = 11-aminoundecyl; bare Pt(111); 3.75 molecules per nm²", "what_changes": "the head", "about": "These values are gathered from the members' own records, and the series may have further members that aren't given here. A pair of members is compared in the methods that have both. The methods disagree on it if two put it in opposite orders, each by more than any stated margin, and it's otherwise too close to tell if one is within that margin. Signs are counted likewise. A percentage is null where the mean size is within the margin. Agreement between methods doesn't show that they're right.", "quantities": [{"quantity": "the energy of the equation, per molecule, in eV", "methods_and_checks": ["Plane-wave PAW DFT in VASP 6.6.1, at 0 K with no vibrations. rev-vdW-DF2 relaxed the structures, and r²SCAN+rVV10, optB88-vdW and BEEF-vdW are single points on those. These calculations missed our marks against measured monolayers, as their changes of work function are off by 69 to 87%, mostly too negative, and their energies are unchecked. A second, harder search of 55 random layers found a packing over 0.1 eV lower for 3 of them, by up to 0.3 eV (16%). It moved their changes of work function, which depend strongly on the packing, by about 0.14 eV (12%) on average, and by up to 1.6 eV."], "members": [{"member": "R–COOH → RCOO* + ½ H₂", "rev-vdW-DF2": -1.2, "r²SCAN+rVV10": -1.33, "optB88-vdW": -1.65, "BEEF-vdW": -0.77}, {"member": "R–PO(OH)₂ → RPO₃H* + ½ H₂", "rev-vdW-DF2": -1.81, "r²SCAN+rVV10": -2.05, "optB88-vdW": -2.33, "BEEF-vdW": -1.08}, {"member": "R–SH → RS* + ½ H₂", "rev-vdW-DF2": -2.58, "r²SCAN+rVV10": -2.76, "optB88-vdW": -2.87, "BEEF-vdW": -1.93}], "agreement": {"margin": 0.1, "all methods": {"on_each_member's_sign": {"agree": 3, "disagree": 0}, "on_each_pair's_order": {"agree": 3, "disagree": 0}}, "r²SCAN+rVV10 against rev-vdW-DF2": {"on_each_member's_sign": {"agree": 3, "disagree": 0}, "on_each_pair's_order": {"agree": 3, "disagree": 0}, "mean_difference": -0.183, "mean_absolute_difference_as_percent_of_the_mean_size": 9.8, "mean_absolute_difference_in_changes_between_members_as_percent_of_their_mean_size": 8.0}, "optB88-vdW against rev-vdW-DF2": {"on_each_member's_sign": {"agree": 3, "disagree": 0}, "on_each_pair's_order": {"agree": 3, "disagree": 0}, "mean_difference": -0.42, "mean_absolute_difference_as_percent_of_the_mean_size": 22.5, "mean_absolute_difference_in_changes_between_members_as_percent_of_their_mean_size": 16.7}, "BEEF-vdW against rev-vdW-DF2": {"on_each_member's_sign": {"agree": 3, "disagree": 0}, "on_each_pair's_order": {"agree": 3, "disagree": 0}, "mean_difference": 0.603, "mean_absolute_difference_as_percent_of_the_mean_size": 32.4, "mean_absolute_difference_in_changes_between_members_as_percent_of_their_mean_size": 21.7}}}, {"quantity": "the change of work function, in eV", "methods_and_checks": ["Plane-wave PAW DFT in VASP 6.6.1, at 0 K with no vibrations. rev-vdW-DF2 relaxed the structures, and r²SCAN+rVV10, optB88-vdW and BEEF-vdW are single points on those. These calculations missed our marks against measured monolayers, as their changes of work function are off by 69 to 87%, mostly too negative, and their energies are unchecked. A second, harder search of 55 random layers found a packing over 0.1 eV lower for 3 of them, by up to 0.3 eV (16%). It moved their changes of work function, which depend strongly on the packing, by about 0.14 eV (12%) on average, and by up to 1.6 eV."], "members": [{"member": "R–COOH → RCOO* + ½ H₂", "rev-vdW-DF2": -2.85, "r²SCAN+rVV10": -2.86, "optB88-vdW": -2.81, "BEEF-vdW": -2.65}, {"member": "R–PO(OH)₂ → RPO₃H* + ½ H₂", "rev-vdW-DF2": -2.18, "r²SCAN+rVV10": -2.13, "optB88-vdW": -2.13, "BEEF-vdW": -1.98}, {"member": "R–SH → RS* + ½ H₂", "rev-vdW-DF2": -1.89, "r²SCAN+rVV10": -1.88, "optB88-vdW": -1.86, "BEEF-vdW": -1.73}], "agreement": {"margin": 0.3, "all methods": {"on_each_member's_sign": {"agree": 3, "disagree": 0}, "on_each_pair's_order": {"agree": 2, "disagree": 0, "too_close_to_tell": 1}}, "r²SCAN+rVV10 against rev-vdW-DF2": {"on_each_member's_sign": {"agree": 3, "disagree": 0}, "on_each_pair's_order": {"agree": 2, "disagree": 0, "too_close_to_tell": 1}, "mean_difference": 0.0167, "mean_absolute_difference_as_percent_of_the_mean_size": 1.0, "mean_absolute_difference_in_changes_between_members_as_percent_of_their_mean_size": 6.3}, "optB88-vdW against rev-vdW-DF2": {"on_each_member's_sign": {"agree": 3, "disagree": 0}, "on_each_pair's_order": {"agree": 2, "disagree": 0, "too_close_to_tell": 1}, "mean_difference": 0.04, "mean_absolute_difference_as_percent_of_the_mean_size": 1.7, "mean_absolute_difference_in_changes_between_members_as_percent_of_their_mean_size": 2.1}, "BEEF-vdW against rev-vdW-DF2": {"on_each_member's_sign": {"agree": 3, "disagree": 0}, "on_each_pair's_order": {"agree": 2, "disagree": 0, "too_close_to_tell": 1}, "mean_difference": 0.187, "mean_absolute_difference_as_percent_of_the_mean_size": 8.1, "mean_absolute_difference_in_changes_between_members_as_percent_of_their_mean_size": 4.2}}}]}